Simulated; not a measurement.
{"what": "One Ar atom of 25 eV hits a rearranged form of bare monoclinic HfO₂(001), along the normal, as an ion from a plasma would", "aimed_at": "point 1 of an evenly scattered sequence", "series": "Other records change one of the energy, the projectile, the angle, the aim and the surface.", "method": "Born–Oppenheimer dynamics on r²SCAN forces from plane-wave PAW DFT in VASP, at a cutoff of 400 eV, with the PAW files O_GW_new, Hf_sv_GW and Ar_GW, the Γ point, Gaussian smearing of 0.08 eV and no dipole correction. Our script moved the atoms by velocity Verlet, with a varying time step. The slab was relaxed in r²SCAN, to forces of 0.03 eV/Å, and starts at rest, with no thermal or zero-point motion. The Ar arrives as a neutral atom with 25 eV far from the surface, and stands for an ion that has been neutralised on its way in. The atoms at the slab's back are on weak springs, with friction and a mass of at least 16 daltons, so that they take up the shock as a deep solid would. Atoms over 5.8 Å to the side of the first contact have a weaker friction, which takes up what would have spread sideways, unless the projectile has touched them or they're off their sites. Spin-polarised states are tried as atoms come loose. They're also tried every 70 steps while a bond is broken. From 239 fs on, up to 32 more trials come every four steps while a recoil of B, C, N, O, S, Se, Mo or W that has been torn from its bonds has no moment, or has come back with a high spin (when a lower one is tried), and up to 20 of them every ten steps while a bond is broken and there's no spin. A torn recoil counts as loose. If a trial's state is lower, and the atom or group that gains the moment is loose, that gets the difference back as motion, having been pulled back by too high a state. Otherwise the difference is lost. Whatever comes clear of the slab is taken out of the cell, and its energy is corrected for the rest of its way by calculating it and the slab apart. The run ends 60 fs after the last atom had 1 eV or was on its way out, or at a limit of time or steps. It goes on for up to 510 fs after the hardest collision while a halogen, or a projectile heavier than He, is driven in and most of the energy is potential, since it may then rebound. If a bond has changed, an atom other than H is over 2 Å from its place, or the slab has gained or lost an atom, it's then relaxed with its back held, which is a sudden quench.", "surface": "The slab was cut from the bulk crystal, with 4 trilayers, of which the lowest is held. Its back is bare and relaxed. All that, and any count in its name, describes the surface as it was first made. A further search with nothing added, on learned potentials and then in DFT, found a rearranged form, which is the start here. Its energy against the first, in eV a cell, is -0.35 in r²SCAN+rVV10, -0.07 in RPBE and -0.15 in rev-vdW-DF2. Back bonds broken: 2 Hf–O. New ones: 2 Hf–O. A real surface needn't have this form. For this impact it was repeated sideways, to 2 times the area. The cell is Hf₆₄O₁₂₈, over 211 Å², and 10.0 Å thick. Here only 32 atoms count as its back, and the rest are free.", "known_errors": "This is one trajectory, and no yield or mean. The first collision changes smoothly with the aim and the energy, but what leaves and what damage stays can change wholly with a shift of a few tenths of an Å, as a real surface's vibrations would bring. The surface is undamaged, where one under a plasma is soon disordered. The electrons stay in their ground state, so an ion's neutralisation energy and any heating of the electrons are left out. Along the part of its path that lies no more than 1 Å outside the slab, Lindhard and Scharff's formula puts the projectile's loss to them at 2.4 eV (10% of its energy), which is only a rough guide for so slow an atom, and ignores the slab's gap, which should lessen it. The usual cells' sizes and frictions were tested with the learned potential NEP89 and a ZBL repulsion, on 780 impacts of Ar at 25 to 75 eV on 13 surfaces, against cells of about 800 to 1,500 atoms, which for the amorphous ones were wider but no deeper. The projectile's fate was the same in 97%, and the energy that it kept differed by a mean 0.4% of the impact's. Where either cell lost an atom off its top, both lost as many in about 70%. The counts of broken bonds differed by 28% of their mean. This sort of impact hasn't been checked against measurements.", "doubts": ["Some of these results are doubtful; see the notes after them."], "depths": "Depths count down from the host's top, which is the highest atom of its own elements in the slab at rest, outside any loose molecule, and are negative above that. Bonds are judged by distance.", "first_atoms_near_the_line_of_flight_in_r²SCAN": [{"atom": "O", "depth_Å": 0.07, "off_the_line_by_Å": 1.65, "bonded_to": "2 Hf", "its_shortest_bond_Å": 1.93, "Bader_charge_e": -1.2}, {"atom": "O", "depth_Å": 1.66, "off_the_line_by_Å": 1.17, "bonded_to": "3 Hf", "its_shortest_bond_Å": 1.99, "Bader_charge_e": -1.31}, {"atom": "Hf", "depth_Å": 1.07, "off_the_line_by_Å": 1.99, "bonded_to": "1 Hf and 5 O", "its_shortest_bond_Å": 1.93, "Bader_charge_e": 2.54}, {"atom": "O", "depth_Å": 2.32, "off_the_line_by_Å": 1.92, "bonded_to": "4 Hf", "its_shortest_bond_Å": 2.17, "Bader_charge_e": -1.37}], "outcome_in_r²SCAN": "The Ar is reflected, and keeps 2.32 eV (9.3% of its energy). Nothing else leaves within 302 fs. No bond is left broken or new.", "the_trajectory_in_r²SCAN": {"fs": 302, "steps": 129, "the_projectile's_greatest_depth_Å": 1.67, "its_closest_approaches_Å": {"Hf": 2.21, "O": 1.82}, "what_came_clear": [{"what": "Ar", "through": "the top", "clear_after_fs": 242, "kinetic_energy_far_away_eV": 2.32, "degrees_from_the_normal": 7, "turned_by_degrees": 173, "cost_of_the_rest_of_its_way_when_taken_out_eV": 0.02}], "greatest_kinetic_energy_of_one_of_the_slab's_atoms_eV": {"O": {"in_the_trajectory": 5.18, "from_a_head-on_collision_of_two_free_atoms": 20.42}, "Hf": {"in_the_trajectory": 1.2, "from_a_head-on_collision_of_two_free_atoms": 14.94}}, "where_the_energy_is_at_the_end_eV": {"the_motion_of_all_that_left": 2.32, "the_motion_of_all_that_stayed": 9.45, "potential_energy": 10.0, "taken_up_by_friction": 3.93, "lost_by_the_total's_error": -0.69}, "some_steps": {"columns": ["fs", "the projectile's depth, Å", "its kinetic energy, eV", "its nearest atom, Å", "the slab's kinetic energy, eV", "the potential energy, eV"], "rows": [[1.2, -2.87, 25.02, "O 3.37", 0.0, -0.02], [7.1, -2.22, 24.94, "O 2.82", 0.0, 0.06], [13.0, -1.57, 24.33, "O 2.34", 0.02, 0.66], [19.0, -0.94, 22.29, "O 2.03", 0.31, 2.41], [25.2, -0.32, 19.48, "O 2.05", 1.64, 3.89], [31.8, 0.27, 15.18, "O 1.87", 3.27, 6.56], [34.6, 0.49, 12.93, "O 1.82", 4.38, 7.72], [40.8, 0.89, 9.73, "O 2.02", 6.73, 8.57], [85.1, 1.42, 2.68, "O 2.21", 8.95, 13.44], [143.1, 0.05, 1.89, "O 2.54", 10.32, 12.61], [185.1, -1.24, 2.25, "O 3.00", 11.24, 10.61], [242.1, -3.14, 2.34, "O 3.84", 8.97, 11.74], [284.1, null, null, null, 10.92, 8.9]]}}, "the_hardest_collision": {"about": "The step with the greatest force on the projectile, before anything had left. Its potential energy counts from the slab at rest and the projectile far away, and is a single point in each method on r²SCAN's structures.", "fs": 34.6, "depth_Å": 0.49, "nearest_atom": "O", "distance_Å": 1.82, "r²SCAN_force_eV_per_Å": 15.5, "the_projectile's_kinetic_energy_eV": 12.93, "potential_energy_eV": {"r²SCAN": 7.72, "r²SCAN+rVV10": 7.47, "PBEsol": 7.15, "RPBE": 8.45}, "the_methods'_spread": "1.30 eV, which is 5% of the impact's energy"}, "starting_structure": {"about": "36 atoms at and beneath the first contact, relaxed in r²SCAN. All places are in Cartesian Å, with x and y from the aim, and z from the host's top. The line of flight crosses x = y = 0 at z = 2.01.", "cell": [[10.179, 10.368, 0.0], [-10.179, 10.368, 0.0], [0.0, 0.0, 24.0]], "r²SCAN_gap_on_these_k-points_eV": 4.3, "atoms": ["O -1.71 4.92 0.00", "O -1.42 -0.84 -0.07", "O 3.67 -0.84 -0.07", "O -2.27 2.10 -0.21", "O 2.82 2.10 -0.21", "O 1.15 -3.14 -0.23", "O -3.94 -3.14 -0.23", "Hf -0.92 3.41 -0.91", "Hf -0.21 -1.98 -1.07", "Hf 4.87 -1.98 -1.07", "Hf 2.18 -4.46 -1.20", "Hf -2.30 0.48 -1.30", "Hf 2.79 0.48 -1.30", "O 0.72 4.54 -1.60", "O 1.04 -0.55 -1.66", "O -4.05 -0.55 -1.66", "O -1.23 -3.46 -2.15", "O 3.86 -3.46 -2.15", "O -0.84 1.72 -2.32", "O 4.24 1.72 -2.32", "O -1.65 4.24 -2.63", "O -1.31 -0.93 -2.73", "O 3.78 -0.93 -2.73", "O 1.48 -3.71 -3.07", "O 1.81 1.36 -3.08", "O -3.28 1.36 -3.08", "Hf 0.18 0.25 -3.56", "Hf -2.19 -2.45 -3.93", "Hf 2.90 -2.45 -3.93", "Hf -2.16 2.71 -3.99", "Hf 2.93 2.71 -3.99", "O 1.32 -1.22 -4.37", "O -3.77 -1.22 -4.37", "O -0.68 -3.60 -4.83", "O -0.62 1.60 -4.94", "O -1.07 -0.96 -5.33"]}, "notes_on_the_results": {"doubts": ["The total energy rose by up to 0.69 eV (3% of the impact's energy)."]}, "run_times": ["r²SCAN relaxation in VASP, 2 runs (192 atoms): 1,880 to 4,073 s each on 32 vCPUs (AMD EPYC, Intel Xeon).", "single points of a free atom or molecule in VASP, in several spin states (r²SCAN) (1 atoms): 32 s on 16 vCPUs (AMD EPYC).", "a leg of a r²SCAN trajectory in VASP, 3 runs (193 atoms): 4,658 to 7,389 s each on 32 vCPUs (AMD EPYC).", "single points in VASP (r²SCAN, r²SCAN+rVV10, PBEsol, RPBE), 2 runs (192 to 193 atoms): 653 to 1,150 s each on 32 vCPUs (AMD EPYC).", "single points of a free atom or molecule in VASP, in several spin states (r²SCAN, r²SCAN+rVV10, PBEsol, RPBE) (1 atoms): 54 s on 16 vCPUs (AMD EPYC).", "r²SCAN single point in VASP, with Bader's charges by critic2 (192 atoms): 563 s on 32 vCPUs (AMD EPYC)."]}